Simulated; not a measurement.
{"formula": "Sr3ZnAl", "space_group": "Cmcm", "property": "Bader charges", "method": {"name": "r²SCAN+rVV10, with Bader's analysis of the density", "program": "our DFT code", "known_error": "In our tests on over 100 crystals, our DFT code's and VASP's mean charges of an element differed by 0.01 e in the median, and by about 0.3 e at most, in perchlorates, where our DFT code's match a calculation with all the electrons."}, "notes": ["Sites are numbered by element in the order of the structure's list, and are given only where an element's atoms differ by 0.05 e or more.", "A Bader charge is not an oxidation state: in a salt it's usually smaller, and in an alloy it also counts how the atoms share the space.", "Our own script averages the atoms' charges, and gives any maximum of the density on a bond between two like atoms of a non-metal or metalloid to those atoms.", "Electrons between the atoms, as in an electride, count as an atom's unless the density has a maximum there."], "structure": {"cell": {"a": 5.612, "b": 21.974, "c": 5.61}, "sites": [["Sr", "4c", 0, 0.077, 0.25], ["Sr", "4c", 0, 0.2494, 0.25], ["Sr", "4c", 0, 0.4215, 0.25], ["Zn", "4c", 0, 0.6624, 0.25], ["Al", "4c", 0, 0.8389, 0.25]], "relaxed_in": "r²SCAN+rVV10", "starting_structure": "a guess, made by putting other elements into a known structure and scaling its cell"}, "values": {"mean_charges_e": {"Sr": 1.1, "Zn": -1.43, "Al": -1.88}, "charges_of_unlike_sites_e": {"Sr1": 1.06, "Sr2": 1.24, "Sr3": 1.01}, "mean_basin_volumes_Å3": {"Sr": 26.6, "Zn": 43.4, "Al": 49.8}}, "ground_state": {"method": "r²SCAN+rVV10", "program": "our DFT code", "energy_above_hull_meV_per_atom": 46, "magnetic_order": "none"}, "run_times": {"this_property": ["Our DFT code, r²SCAN+rVV10 single point with Bader charges (10 atoms, 280 k-points): 7 s on 16 vCPUs (AMD EPYC)."]}}